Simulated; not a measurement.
{"subject": "Segregation of Ti to the Σ5 (001) twist boundary of Al (fcc)", "series": ["Guests at the Σ5 (001) twist boundary of Al (fcc), in which the guest changes", "Ti at the grain boundaries of Al (fcc), in which the boundary changes", "Ti at the Σ5 (001) twist boundary of fcc metals, in which the host changes"], "method": "Plane-wave PAW r²SCAN, at a cutoff of 360 eV, with no spin–orbit coupling, zero-point energy or entropy. The periodic cell has 150 sites and one guest for every 0.80 nm² of the boundary, 8.9 Å from its images. Its size is fixed, and its second boundary, whose atoms are held, is 16.3 Å away. The learned potential PET-MAD proposed forms at the boundary from 35 starts. r²SCAN relaxed 10 of those forms, mostly the likeliest to be lowest. The perfect crystal, in a cell of 256 sites, was searched likewise. The starts had the guest both on sites and in holes, and an atom that it replaces goes to the perfect crystal. The boundary has more symmetry than the whole cell, so some of the forms that were relaxed may be near copies. Only the lowest of any that match is listed. A guest beside a vacancy wasn't tried, and a large one may lie lower there. Relaxations ran to 0.015 eV/Å, looser than the program's default, on 5 k-points with a Gaussian smearing of 0.25 eV. Each energy is a single point on 24 k-points, at a smearing of 0.15 eV, with a search for lower electronic states, extrapolated to no smearing. In those the program solves a few k-points and interpolates to the rest, which isn't its default, and the search's trials take a coarser mesh. The other cells' meshes are about as dense. The other methods are such single points on r²SCAN's lowest structures, scaled to their own volume of Al: PBEsol (330 eV, lengths × 1.0048) and RPBE (330 eV, lengths × 1.0177). Neighbours are an element's atoms up to 1.25 times as far as its nearest. A Bader charge is left out where the program warned that the basins are ill-defined. A segregation energy is a form's energy less that of the guest's lowest form in the perfect crystal, so a negative one means that the boundary binds it. Whether the guest would dissolve or precipitate isn't tested.", "known_errors": "In our tests on 14 cases in metals, twice the area moved the lowest segregation energy by 0.04 eV on average (6% of the mean size, and at most 0.20 eV), and the change in the work of separation by 0.05 eV on average (5% of the mean size, and at most 0.39 eV). Harder searches on other potentials found a form over 0.05 eV lower, in the bulk or at the boundary, in none of 40 random cases, and on the faces in 1 of 40.", "lab_check": "This sort missed its lab check, of segregation energies in metals. Differences between guests' enthalpies in one metal were off by 0.43 eV, or 139% of their measured size. The median of three of our higher-energy boundaries stood for a polycrystal. Ours is the lowest site's energy at 0 K, while a measurement is made hot, and averages over many sites.", "clean_boundary": {"method": "r²SCAN", "crystal": "fcc", "sigma": 5, "disorientation_deg": 36.87, "energy_J_m2": 0.483, "excess_volume_A": 0.28, "work_of_separation_J_m2": 1.65, "roomiest_hole_radius_A": 2.11, "roomiest_hole_radius_in_the_bulk_A": 2.0, "repeat_in_coincidence_cells": 1, "found_by": "A search of 1,815 trials on interatomic potentials, ranked by the learned PET-MAD, varied the grains' slide, the boundary's number of atoms and its repeat, at the crystal's composition. r²SCAN relaxed the lowest candidates, and this is the lowest of those that ended soundly, or the simplest that ties with it."}, "doubts": ["Some of these results are doubtful; see the notes after them."], "in_the_perfect_crystal": [{"form": "in place of Al", "r²SCAN": {"site_without_the_guest": {"neighbours": "12 Al at a mean 2.82 Å", "Voronoi_volume_A3": 15.9}, "guest_to_neighbours_A": {"Al": [2.8, 2.8, 2.8, 2.8, 2.8, 2.8, 2.8, 2.8, 2.8, 2.8, 2.81, 2.81]}, "guest_Voronoi_volume_A3": 15.6, "largest_move_of_the_host_A": 0.03, "guest_Bader_charge_e": 0.91}}], "at_the_boundary": [{"form": "in place of Al, 3.1 Å from the plane", "r²SCAN": {"site_without_the_guest": {"neighbours": "12 Al at a mean 2.83 Å", "Voronoi_volume_A3": 15.9}, "guest_to_neighbours_A": {"Al": [2.75, 2.77, 2.77, 2.78, 2.78, 2.79, 2.79, 2.79, 2.8, 2.81, 2.81, 2.9]}, "guest_Voronoi_volume_A3": 15.4, "largest_move_of_the_host_A": 0.06, "guest_Bader_charge_e": 0.9, "segregation_energy_eV": -0.26}}, {"form": "in place of Al, 3.2 Å from the plane (the tightest site)", "r²SCAN": {"site_without_the_guest": {"neighbours": "12 Al at a mean 2.81 Å", "Voronoi_volume_A3": 15.7}, "guest_to_neighbours_A": {"Al": [2.75, 2.76, 2.76, 2.76, 2.78, 2.78, 2.79, 2.79, 2.8, 2.8, 2.81, 2.81]}, "guest_Voronoi_volume_A3": 15.2, "largest_move_of_the_host_A": 0.07, "segregation_energy_eV": -0.15}}, {"form": "in place of Al, 0.9 Å from the plane (the roomiest site)", "r²SCAN": {"site_without_the_guest": {"neighbours": "12 Al at a mean 2.92 Å", "Voronoi_volume_A3": 17.9}, "guest_to_neighbours_A": {"Al": [2.84, 2.85, 2.86, 2.86, 2.88, 2.89, 2.89, 2.9, 2.9, 2.91, 2.91, 2.91]}, "guest_Voronoi_volume_A3": 17.4, "largest_move_of_the_host_A": 0.05, "guest_Bader_charge_e": 1.02, "segregation_energy_eV": 0.15}}], "lowest_form": {"segregation_energy_eV": {"r²SCAN": -0.26, "PBEsol": -0.23, "RPBE": -0.22}, "agreement": "The methods agree on the sign. In r²SCAN, PBEsol and RPBE the boundary binds the guest. They span 0.04 eV, or 15% of the largest."}, "cohesion": {"method": "The cell is parted at the weakest cut that was found for the clean boundary (others may be as weak) by 13 Å of vacuum, with a dipole correction, and relaxed. The change in the work of separation is the guest's energy on the faces less that in its lowest form at the boundary (Rice and Wang's measure), so a positive one strengthens it and a negative one embrittles it. This is ideal brittle parting, with no plasticity, and it matters only as far as the guest gathers there. r²SCAN relaxed 1 of the potential's forms on the faces.", "lab_check": "This sort passed its lab check, of the sign of a guest's effect on cohesion in metals. Most of those measurements are loose, and the size of the change is unchecked.", "with_the_guest_in_its_lowest_form_on_or_just_under_either_face": {"form": "in place of Al, 1.9 Å beneath the outermost plane of a face", "r²SCAN": {"site_without_the_guest": {"neighbours": "12 Al at a mean 2.82 Å", "Voronoi_volume_A3": 15.9}, "guest_to_neighbours_A": {"Al": [2.78, 2.78, 2.78, 2.78, 2.8, 2.8, 2.8, 2.8, 2.84, 2.84, 2.84, 2.85]}, "guest_Voronoi_volume_A3": 15.7, "largest_move_of_the_host_A": 0.15, "guest_Bader_charge_e": 0.92, "change_in_work_function_eV": -0.05, "segregation_energy_eV": 0.01}, "change_in_work_of_separation_eV_per_guest": {"r²SCAN": 0.27, "PBEsol": 0.25, "RPBE": 0.24}, "at_this_coverage": {"r²SCAN": {"J_m2": 0.05, "percent_of_the_clean_work": 3.3}}, "agreement": "The methods agree on the sign. In r²SCAN, PBEsol and RPBE it raises the work of separation of the boundary. They span 0.03 eV, or 11% of the largest."}, "with_the_guest_left_where_that_cut_finds_it": "the same form"}, "structure": {"about": "The lowest form at the boundary, relaxed in r²SCAN, in Å, from the guest outwards. The boundary is normal to z.", "cell": [[6.316, 6.316, 0.0], [-6.316, 6.316, 0.0], [0.575, -1.768, 30.527]], "atoms": "Ti 0.00 0.00 0.00; Al 0.66 1.85 1.92; Al -2.48 -1.23 0.02; Al 1.22 -2.49 0.03; Al 1.92 -0.61 1.91; Al -1.90 0.69 1.91; Al -1.87 0.65 -1.97; Al 2.50 1.25 -0.06; Al -0.63 -1.87 -1.98; Al 1.88 -0.64 -1.97; Al 0.62 1.88 -1.98; Al -1.23 2.53 0.02; Al -0.61 -1.82 2.18; Al -1.28 -3.77 0.02; Al 0.01 0.01 -4.02; Al -3.81 1.30 -0.05; Al 1.26 3.83 0.03; Al 3.84 -1.29 0.02; Al -1.23 0.07 4.37; Al 1.25 -1.20 4.37; Al -4.37 -0.56 1.93; Al 4.38 0.64 1.90; Al 3.13 -3.16 1.92; Al -4.40 -0.61 -1.98; Al 0.60 -4.41 -1.98; Al -3.18 -3.16 1.91; Al -2.51 -1.24 -3.99; Al 0.61 -4.43 1.94; Al 1.26 -2.51 -3.99; Al 4.42 0.62 -1.98; Al 2.52 1.26 -3.99; Al -0.60 4.42 -1.98; Al -1.26 2.52 -3.99; Al 3.15 3.17 -1.97; Al -3.16 3.17 -1.97; Al 2.54 1.33 4.05; Al -0.59 4.43 2.21; Al -0.02 2.62 4.34; Al -2.50 -2.39 4.32; Al -1.28 -3.78 -3.99; Al -3.79 1.28 -3.98; Al 3.80 -1.27 -3.99; Al 1.28 3.80 -3.99; Al -0.02 -3.66 4.36; Al -3.78 1.34 4.05; Al 3.82 -2.40 4.34; Al 0.00 6.30 0.02; Al 1.90 -0.62 -5.99; Al -1.90 0.64 -5.99; Al -0.63 -1.89 -6.00; Al 0.64 1.91 -5.99; Al 0.66 0.73 6.27; Al -0.63 -1.80 6.34; Al 5.11 0.08 4.34; Al -5.07 -1.22 4.36; Al -1.92 1.98 6.26; Al 3.16 -0.52 6.25; Al -3.16 -0.52 6.26; Al 1.91 -3.09 6.26; Al 1.90 3.21 6.25; Al 0.64 -4.41 -5.98; Al -4.42 -0.62 -5.98; Al -3.15 3.16 -5.98; Al 4.42 0.64 -5.98; Al -0.63 4.43 -5.98; Al 3.17 3.17 -5.98; Al 0.01 6.32 -3.99; Al -0.63 4.51 6.33; Al -1.92 -4.33 6.25; Al 0.00 0.02 -7.99; Al -1.26 0.10 8.27; Al 0.66 -5.59 6.26; Al 1.27 -1.18 8.27; Al 1.28 -2.51 -7.99; Al -1.25 2.53 -7.99; Al 2.53 1.27 -7.99; Al -2.53 -1.26 -7.99; Al -0.01 2.61 8.27; Al 2.53 1.35 8.27; Al -3.79 1.27 -7.99; Al -1.25 -3.79 -7.99; Al 3.79 -1.26 -7.99; Al 1.28 3.81 -7.99; Al -2.54 -2.43 8.26; Al -0.01 -3.71 8.26; Al -3.79 1.36 8.27; Al 3.78 -2.43 8.27; Al 5.06 0.10 8.27; Al -5.05 -1.18 8.27; Al -0.63 -1.89 -9.92; Al 0.00 6.33 -7.98; Al 1.91 -0.60 -10.00; Al -1.92 0.65 -10.00; Al 0.67 1.90 -10.00; Al 0.63 0.72 10.27; Al -0.65 -1.80 10.26; Al -1.90 1.99 10.27; Al 3.16 -0.54 10.27; Al -3.17 -0.54 10.27; Al 1.88 -3.06 10.27; Al -0.62 4.43 -9.92; Al 1.88 3.25 10.27; Al -3.16 3.14 -10.00; Al 3.16 3.14 -10.00; Al 4.40 0.64 -10.00; Al -4.41 -0.60 -10.00; Al 0.67 -4.42 -10.00; Al -0.65 4.51 10.26; Al -1.90 -4.33 10.27; Al 0.63 -5.60 10.27; Al -0.03 -0.01 -11.92; Al -2.49 -1.30 -11.91; Al 1.26 -2.49 -11.92; Al -1.22 2.55 -11.91; Al -1.27 0.09 12.27; Al 1.24 -1.17 12.27; Al 2.54 1.26 -12.21; Al -0.02 2.62 12.26; Al -1.22 -3.76 -11.91; Al 3.82 -1.30 -11.91; Al 1.26 3.83 -11.92; Al 2.52 1.37 12.27; Al -2.55 -2.44 12.26; Al -0.02 -3.70 12.26; Al -3.78 1.26 -12.21; Al -3.80 1.37 12.27; Al 3.77 -2.44 12.27; Al 5.05 0.09 12.27; Al -5.08 -1.17 12.27; Al -0.03 6.30 -11.92; Al -0.61 -1.92 -14.04; Al 0.60 0.75 14.28; Al 0.68 0.63 -14.35; Al -0.65 -1.83 14.28; Al -1.89 1.99 14.28; Al 3.14 -0.54 14.20; Al -3.18 -0.54 14.20; Al -1.88 1.82 -14.34; Al 3.15 -0.65 -14.34; Al -3.17 -0.65 -14.34; Al 1.85 -3.07 14.27; Al -0.61 4.40 -14.04; Al 1.85 3.24 14.27; Al 1.96 3.11 -14.34; Al 1.96 -3.21 -14.34; Al -0.65 4.49 14.28; Al -1.89 -4.33 14.28; Al 4.43 1.82 -14.34; Al 0.60 -5.56 14.28; Al -5.63 0.63 -14.35"}, "notes_on_the_results": {"doubts": ["In our tests transition metals in aluminium still felt their images in cells of this size, so the values may be off by about 0.1 eV, which can be all of a weak binding."]}, "run_times": ["relaxations with the learned potential PET-MAD, which propose the guest's sites, 3 runs (150 to 256 atoms): 97 to 331 s each on 16 vCPUs (AMD EPYC, Intel Xeon).", "r²SCAN relaxation, 19 runs (150 to 257 atoms): 46 to 487 s each on 8 vCPUs (AMD EPYC, AMD EPYC 9755, Intel Xeon, Intel Xeon 6975P-C).", "r²SCAN single point, with a search for lower electronic states, in the DFT code (256 atoms): 18 s on one H200.", "r²SCAN single point, with a search for lower electronic states, in the DFT code (256 atoms): 140 s on 32 vCPUs (AMD EPYC).", "PBEsol stresses of the perfect crystal, for its lattice, in the DFT code (1 atoms): 4 s on 16 vCPUs (AMD EPYC).", "PBEsol single point, with a search for lower electronic states, in the DFT code, 2 runs (256 atoms): 14 to 16 s each on one H100.", "RPBE stresses of the perfect crystal, for its lattice, in the DFT code (1 atoms): 4 s on 16 vCPUs (AMD EPYC).", "RPBE single point, with a search for lower electronic states, in the DFT code, 2 runs (256 atoms): 14 to 18 s each on one H100.", "r²SCAN single point, with a search for lower electronic states, in the DFT code, 10 runs (150 atoms): 114 to 470 s each on 16 vCPUs (AMD EPYC, AMD EPYC 9755, Intel Xeon 6975P-C, Intel Xeon Platinum 8375C, Intel Xeon Platinum 8488C).", "PBEsol single point, with a search for lower electronic states, in the DFT code, 4 runs (150 atoms): 127 to 257 s each on 16 vCPUs (AMD EPYC, AMD EPYC 9755).", "RPBE single point, with a search for lower electronic states, in the DFT code, 4 runs (150 atoms): 134 to 200 s each on 16 vCPUs (AMD EPYC, Intel Xeon, Intel Xeon 6975P-C).", "r²SCAN single point, with a search for lower electronic states, in the DFT code (150 atoms): 21 s on one H100."]}